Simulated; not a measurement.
{"series": "added Cl (3/2 for each (1×1) cell), on bare (100) faces of the class: metallic nitride", "what_changes": "the material, and with it the slab's cell and thickness", "about": "These values are gathered from the members' own records, and the series may have further members that aren't given here. A pair of members is compared in the methods that have both. The methods disagree on it if two put it in opposite orders, each by more than any stated margin, and it's otherwise too close to tell if one is within that margin. Signs are counted likewise. A percentage is null where the mean size is within the margin. Agreement between methods doesn't show that they're right.", "quantities": [{"quantity": "the mean energy of 1/2 Cl₂(g) → Cl(surface), in eV", "methods_and_checks": [{"for": ["bare HfN(100), at 14.7 per nm²", "bare NbN(100), at 15.5 per nm²", "bare TiN(100), at 16.8 per nm²", "bare VN(100), at 17.9 per nm²", "bare ZrN(100), at 14.3 per nm²"], "about": "r²SCAN+rVV10, on the lowest structures that a search on learned potentials and DFT's relaxations found. A mean or a change counts from the starting surface. RPBE and rev-vdW-DF2 are single points on the r²SCAN+rVV10 structures and lattice, and of those only rev-vdW-DF2 has dispersion. The cell keeps the untreated lattice, so a modified layer can be strained. Energies have no zero-point, thermal or spin–orbit terms, and none is a barrier. These values haven't been checked against measurements."}, {"for": ["bare cubic TaN(100), at 15.6 per nm²"], "about": "r²SCAN+rVV10, on the lowest structures that a search on learned potentials and DFT's relaxations found. A mean or a change counts from the starting surface. RPBE and rev-vdW-DF2 are single points on the r²SCAN+rVV10 structures and lattice, and of those only rev-vdW-DF2 has dispersion. The cell keeps the untreated lattice, so a modified layer can be strained. Energies have no zero-point, thermal or spin–orbit terms, and none is a barrier. These values haven't been checked against measurements. "}], "members": [{"member": "bare HfN(100), at 14.7 per nm²", "note": "Back bonds broken in the cell: 10. Added atoms that lie beneath a neighbour: 5. Atoms other than H, N, O, S and halogens that lie over 1.2 Å from the starting places that they best match: 2 Hf (up to 5.8 Å; 2 lifted by over 1.5 Å, and at most 4.7). Its own record lists a doubt.", "r²SCAN+rVV10": -2.7, "RPBE": -2.2, "rev-vdW-DF2": -2.37}, {"member": "bare NbN(100), at 15.5 per nm²", "note": "Back bonds broken in the cell: 16. Added atoms that lie beneath a neighbour: 8. Atoms other than H, N, O, S and halogens that lie over 1.2 Å from the starting places that they best match: 8 Nb (up to 5.0 Å; 8 lifted by over 1.5 Å, and at most 5.0). With so many moved, another matching of the atoms could give far fewer broken and new bonds. The added atoms have parted a group of 32 of its own atoms from the rest, so which atom came from where is unsure. Its own record lists a doubt.", "r²SCAN+rVV10": -2.08, "RPBE": -1.54, "rev-vdW-DF2": -1.82}, {"member": "bare TiN(100), at 16.8 per nm²", "note": "Back bonds broken in the cell: 10. Added atoms that lie beneath a neighbour: 4. Atoms other than H, N, O, S and halogens that lie over 1.2 Å from the starting places that they best match: 2 Ti (up to 5.4 Å; 2 lifted by over 1.5 Å, and at most 4.5). Its own record lists a doubt.", "r²SCAN+rVV10": -1.77, "RPBE": -1.26, "rev-vdW-DF2": -1.53}, {"member": "bare VN(100), at 17.9 per nm²", "note": "Back bonds broken in the cell: 15. Added atoms that lie beneath a neighbour: 3. Atoms other than H, N, O, S and halogens that lie over 1.2 Å from the starting places that they best match: 3 V (up to 5.1 Å; 3 lifted by over 1.5 Å, and at most 4.3). New bonds among the surface's own atoms: 2 V–N. Its own record lists a doubt.", "r²SCAN+rVV10": -1.45, "RPBE": -0.9, "rev-vdW-DF2": -1.21}, {"member": "bare ZrN(100), at 14.3 per nm²", "note": "Back bonds broken in the cell: 10. Added atoms that lie beneath a neighbour: 5. Atoms other than H, N, O, S and halogens that lie over 1.2 Å from the starting places that they best match: 2 Zr (up to 6.4 Å; 2 lifted by over 1.5 Å, and at most 4.4). Its own record lists a doubt.", "r²SCAN+rVV10": -2.47, "RPBE": -1.89, "rev-vdW-DF2": -2.14}, {"member": "bare cubic TaN(100), at 15.6 per nm²", "note": "Back bonds broken in the cell: 16. Added atoms that lie beneath a neighbour: 8. Atoms other than H, N, O, S and halogens that lie over 1.2 Å from the starting places that they best match: 8 Ta (up to 5.0 Å; 8 lifted by over 1.5 Å, and at most 4.9). With so many moved, another matching of the atoms could give far fewer broken and new bonds. The added atoms have parted a group of 32 of its own atoms from the rest, so which atom came from where is unsure. Its own record lists a doubt.", "r²SCAN+rVV10": -2.42, "RPBE": -1.88, "rev-vdW-DF2": -2.16}], "agreement": {"margin": 0.03, "all methods": {"on_each_member's_sign": {"agree": 6, "disagree": 0}, "on_each_pair's_order": {"agree": 14, "disagree": 0, "too_close_to_tell": 1}}, "RPBE against r²SCAN+rVV10": {"on_each_member's_sign": {"agree": 6, "disagree": 0}, "on_each_pair's_order": {"agree": 14, "disagree": 0, "too_close_to_tell": 1}, "mean_difference": 0.537, "mean_absolute_difference_as_percent_of_the_mean_size": 25.0, "mean_absolute_difference_in_changes_between_members_as_percent_of_their_mean_size": 6.0}, "rev-vdW-DF2 against r²SCAN+rVV10": {"on_each_member's_sign": {"agree": 6, "disagree": 0}, "on_each_pair's_order": {"agree": 14, "disagree": 0, "too_close_to_tell": 1}, "mean_difference": 0.277, "mean_absolute_difference_as_percent_of_the_mean_size": 12.9, "mean_absolute_difference_in_changes_between_members_as_percent_of_their_mean_size": 8.3}}}, {"quantity": "the change of the work function, in eV", "methods_and_checks": [{"for": ["bare HfN(100), at 14.7 per nm²", "bare NbN(100), at 15.5 per nm²", "bare TiN(100), at 16.8 per nm²", "bare VN(100), at 17.9 per nm²", "bare ZrN(100), at 14.3 per nm²"], "about": "r²SCAN+rVV10, on the lowest structures that a search on learned potentials and DFT's relaxations found. A mean or a change counts from the starting surface. RPBE and rev-vdW-DF2 are single points on the r²SCAN+rVV10 structures and lattice, and of those only rev-vdW-DF2 has dispersion. The cell keeps the untreated lattice, so a modified layer can be strained. Energies have no zero-point, thermal or spin–orbit terms, and none is a barrier. These values haven't been checked against measurements. A rebuilt layer's shift of levels depends on the structure that its search ended in, which all the methods share. In 76 such layers a second search moved it by a mean 22% (0.24 eV) in r²SCAN+rVV10, and by up to 2 eV, with a change of sign. It moved 78 plain overlayers' shifts by a mean 4%, and seven of those by 0.05 to 0.5 eV."}, {"for": ["bare cubic TaN(100), at 15.6 per nm²"], "about": "r²SCAN+rVV10, on the lowest structures that a search on learned potentials and DFT's relaxations found. A mean or a change counts from the starting surface. RPBE and rev-vdW-DF2 are single points on the r²SCAN+rVV10 structures and lattice, and of those only rev-vdW-DF2 has dispersion. The cell keeps the untreated lattice, so a modified layer can be strained. Energies have no zero-point, thermal or spin–orbit terms, and none is a barrier. These values haven't been checked against measurements. A rebuilt layer's shift of levels depends on the structure that its search ended in, which all the methods share. In 76 such layers a second search moved it by a mean 22% (0.24 eV) in r²SCAN+rVV10, and by up to 2 eV, with a change of sign. It moved 78 plain overlayers' shifts by a mean 4%, and seven of those by 0.05 to 0.5 eV."}], "members": [{"member": "bare HfN(100), at 14.7 per nm²", "note": "Its own record lists a doubt.", "r²SCAN+rVV10": 3.53, "RPBE": 3.56, "rev-vdW-DF2": 3.22}, {"member": "bare NbN(100), at 15.5 per nm²", "note": "Its own record lists a doubt.", "r²SCAN+rVV10": 2.81, "RPBE": 2.78, "rev-vdW-DF2": 2.51}, {"member": "bare TiN(100), at 16.8 per nm²", "note": "Its own record lists a doubt.", "r²SCAN+rVV10": 3.45, "RPBE": 3.37, "rev-vdW-DF2": 3.08}, {"member": "bare VN(100), at 17.9 per nm²", "note": "Its own record lists a doubt.", "r²SCAN+rVV10": 2.73, "RPBE": 2.42, "rev-vdW-DF2": 2.09}, {"member": "bare ZrN(100), at 14.3 per nm²", "note": "Its own record lists a doubt.", "r²SCAN+rVV10": 2.84, "RPBE": 2.86, "rev-vdW-DF2": 2.56}, {"member": "bare cubic TaN(100), at 15.6 per nm²", "note": "Its own record lists a doubt.", "r²SCAN+rVV10": 2.79, "RPBE": 2.74, "rev-vdW-DF2": 2.49}], "agreement": {"margin": 0.03, "all methods": {"on_each_member's_sign": {"agree": 6, "disagree": 0}, "on_each_pair's_order": {"agree": 13, "disagree": 0, "too_close_to_tell": 2}}, "RPBE against r²SCAN+rVV10": {"on_each_member's_sign": {"agree": 6, "disagree": 0}, "on_each_pair's_order": {"agree": 13, "disagree": 0, "too_close_to_tell": 2}, "mean_difference": -0.07, "mean_absolute_difference_as_percent_of_the_mean_size": 2.9, "mean_absolute_difference_in_changes_between_members_as_percent_of_their_mean_size": 33.6}, "rev-vdW-DF2 against r²SCAN+rVV10": {"on_each_member's_sign": {"agree": 6, "disagree": 0}, "on_each_pair's_order": {"agree": 13, "disagree": 0, "too_close_to_tell": 2}, "mean_difference": -0.367, "mean_absolute_difference_as_percent_of_the_mean_size": 12.1, "mean_absolute_difference_in_changes_between_members_as_percent_of_their_mean_size": 33.6}}}]}